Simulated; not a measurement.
{"material": "P6/mmm YSi₂(10-11) on P4/nmm WO₃(001)", "family": "metals on semiconductors and insulators", "design": {"substrate": "WO3", "film": "YSi2 P6/mmm", "fit": 1}, "method": "One abrupt interface between two stoichiometric slabs in vacuum, at 0 K, with the film strained to the substrate. Indices are on the axes of each space group's standard setting. Each crystal was relaxed beforehand in r²SCAN+rVV10 in VASP. The learned potential PET-MAD ranked its faces and endings, and with D3 chose the arrangement, and but for magnetic metals and some other magnets set the film's thinning and inner displacements and each slab's far face, which DFT holds as they are. r²SCAN+rVV10 in our DFT code (PAW, 480 eV, dipole correction) relaxed up to 6 Å on each side of the interface, and the same atoms of each slab alone, for up to three pairs of endings. The values are those of the pair with the highest work of separation less the cost of its two cuts, which is the potential's less what the bare slabs gain in DFT. Band edges are those of the unstrained bulk crystals in HSE06, plus any spin–orbit shift from r²SCAN in VASP, lined up by the atoms' potentials in each slab's middle, and followed to the interface along any field there.", "check_against_measurements": {"summary": "The barriers were compared with published measurements on 249 pairs, whatever face was measured and with a pair's two barriers related by its measured gap, and were 0.45 eV off for electrons and 0.53 for holes (root mean square), with the largest misses on wide gaps. Their differences between two substrates under one metal beat predicting none, though for electrons only narrowly without the gaps of over 5 eV, but those between two metals on one substrate didn't: they were 0.44 eV off against 0.38, though 70% of those measured at 0.2 eV or more had the right sign. The works were compared with those of 62 pairs, mostly from liquid drops on ceramics or glass and then raised by 28% (the median by which the solid metals' calculated surface energies exceed their liquids' measured surface tensions), and were 0.76 J/m² too high on average, most of all on nitrides, SiC and diamond, and their differences were worse than predicting none (1.04 against 0.54 J/m²). The dipole is unchecked. Where two metals' barriers were calculated to differ by 0.65 eV or more, the measured difference was typically a third of that, so a ranking of metals is the calculation's, and may not hold in real contacts. The 25 electron barriers that were calculated at 0.6 eV or less, with 1.5 eV or more for holes, were 0.5 eV too low on average. About a fifth of the library was added after this comparison: most of its magnets, ordered alloys and semimetals, every crystal of over 24 atoms, and those with Pr, Nd or a noble gas. Eleven electron barriers with those metals, seven of them Cr's, were then 0.77 eV off, or 0.43 without Cr on BN, which was 2.2 eV too low. Three more were stopped unfinished.", "properties": {"electron barrier": {"bar": "missed, with an error in a change of substrate of 0.63 eV, against a bar of 0.40 and 1.31 for predicting no change", "least_change_taken_as_resolved": "0.65 eV"}, "hole barrier": {"bar": "missed, with an error in a change of substrate of 0.80 eV, against a bar of 0.40 and 1.71 for predicting no change", "least_change_taken_as_resolved": "0.8 eV"}}, "failed": {"a barrier's change between two metals on one substrate": "an error of 0.44 eV, against a bar of 0.40 and 0.38 for predicting no change", "work of separation": "an error in a change of 1.04 J/m², against a bar of 0.45 and 0.54 for predicting no change"}}, "known_limit": "Against measurements of liquid metals on crystals with a gap, this method's works of separation did worse than predicting no change. They are those of ideal, clean faces, and can be many times the measured ones, above all on diamond, SiC and nitrides.", "warnings": ["Nothing tests how far the two crystals would react in time, or whether this interface could be grown. Other faces, endings or oxygen contents can give very different values."], "caution": "Some of these results are doubtful; see the notes after them.", "substrate": {"formula": "WO3", "space_group": "P4/nmm", "lattice_lengths_A": [5.302, 5.302, 3.92], "face": "(001)", "cells_in_the_ending": 1, "outer_planes_before_relaxing": "O, WO₄ at 2.0 Å, W at 2.3 Å (the cut goes through a plane of O₂, and leaves it partly filled, with O)", "on_the_relaxed_bare_face": "each element's outermost atom lies at a depth of 0.0 Å for O and 1.7 Å for W", "hse06_gap_eV": 1.66, "r2scan_rvv10_gap_without_spin_orbit_coupling_eV": 0.94, "spin_orbit_coupling_included": true, "bare_ionisation_energy_eV": 8.55, "bare_electron_affinity_eV": 6.89}, "film": {"formula": "YSi2", "space_group": "P6/mmm", "lattice_lengths_A": [4.067, 4.067, 3.975], "face": "(10-11)", "cells_in_the_ending": 1, "outer_planes_before_relaxing": "Si, Y at 0.4 Å, Si at 0.9 Å, Si at 2.6 Å", "on_the_relaxed_bare_face": "each element's outermost atom lies at a depth of 0.0 Å for Si and 0.6 Å for Y", "note": "The lattice lengths are the unstrained crystal's, and the bare levels the strained film's.", "bare_work_function_eV": 4.11}, "fit": "5 cells of YSi₂(10-11) on 4 of WO₃(001), with [10-1-2] along [100], in 112.5 Å² and 267 atoms; the film is strained by +4.3% and −0.2% in the plane and −1.6% along its normal", "values": {"electron_barrier_eV": -0.92, "hole_barrier_eV": 2.59, "work_of_separation_J_per_m2": 1.39, "shortest_distance_across_A": 1.66, "interface_dipole_eV": -1.85}, "standard_errors": {"electron_barrier_eV": 0.92, "hole_barrier_eV": 0.92, "interface_dipole_eV": 0.92}, "definitions": {"electron_barrier_eV": "The substrate's conduction edge less the Fermi level.", "hole_barrier_eV": "The Fermi level less the substrate's valence edge.", "work_of_separation_J_per_m2": "The energy to part the interface into two relaxed slabs, with the film still strained.", "shortest_distance_across_A": "The shortest distance between an atom of the substrate and one of the film.", "interface_dipole_eV": "How far joining raises the film's levels against the substrate's, from where a common vacuum level puts them.", "standard_errors": "Rough allowances for tied endings, a field in a slab, charge in r²SCAN's bands or a semimetal's gap on the k-mesh. They aren't statistical, and leave out the method's own error."}, "search": ["the learned potential PET-MAD, with D3's dispersion, relaxed 32 placings, and has a work of separation of 1.57 J/m² for this one", "WO₃ ends, before relaxing and in one cell of its face, in O, WO₄ at 2.0 Å, W at 2.3 Å (the cut goes through a plane of O₂, and leaves it partly filled, with O)", "YSi₂ ends, before relaxing and in one cell of its face, in Si, Y at 0.4 Å, Si at 0.9 Å, Si at 2.6 Å"], "other_endings": [], "bonding": "shortest distance across 1.66 Å (Si–O, the film's atom first); contacts within 1.17 times their covalent radii and 0.7 Å of both atoms' shortest: Si–O 3.6 per nm² at 1.66–1.72 Å, Y–O 9.8 per nm² at 2.18–2.52 Å, Si–W 2.7 per nm² at 3.10–3.18 Å", "structure": {"cell_A": [[-10.605, 0.0, 0.0], [-5.302, -10.605, 0.0], [0.0, 0.0, 50.4]], "symbols": "O W O O O O W O O W O O O O W O O W O O O O W O O W O O O O W O O W O O O O W O O W O O O O W O O W O O O O W O O W O O O O W O O W O O O O W O O W O O O O W O O W O O O O W O O W O O O O W O O W O O O O W O O W O O O O W O O W O O O O W O O W O O O O W O O W O O O O W O O W O O O O W O O W O O O O W O O W O O O O W O O W O O O O W O O W O O O O W O O W O O O O W O O W O O O O W O Si Y Si Si Y Si Si Y Si Si Y Si Si Y Si Si Y Si Si Y Si Si Y Si Si Y Si Si Y Si Si Y Si Si Y Si Si Y Si Si Y Si Si Y Si Si Y Si Si Y Si Si Y Si Si Y Si Si Y Si Si Y Si Si Y Si Si Y Si Si Y Si Si Y Si", "substrate_atoms": 192, "positions_from_the_learned_potential_A": [[-10.61, -2.65, 7.34], [-10.6, -2.65, 9.02], [-6.66, -4.0, 9.3], [-9.25, -4.0, 9.3], [-9.26, -1.3, 9.29], [-6.66, -1.3, 9.29], [-7.95, -5.3, 9.71], [-10.61, -2.65, 11.34], [-7.95, -5.3, 11.43], [-10.6, -2.65, 13.1], [-6.63, -3.98, 13.36], [-9.28, -3.98, 13.36], [-9.28, -1.33, 13.36], [-6.63, -1.33, 13.36], [-7.95, -5.3, 13.61], [-10.6, -2.65, 15.27], [-7.95, -5.3, 15.37], [-10.6, -2.65, 17.02], [-6.63, -3.98, 17.28], [-9.28, -3.98, 17.28], [-9.28, -1.33, 17.28], [-6.63, -1.33, 17.28], [-7.95, -5.3, 17.53], [-10.6, -2.65, 19.19], [-7.95, -5.3, 19.29], [-10.6, -2.65, 20.94], [-6.63, -3.98, 21.2], [-9.28, -3.98, 21.2], [-9.28, -1.33, 21.2], [-6.63, -1.33, 21.2], [-7.95, -5.3, 21.45], [-10.6, -2.65, 23.11], [-7.95, -5.3, 23.21], [-10.6, -2.65, 24.86], [-6.63, -3.98, 25.12], [-9.28, -3.98, 25.12], [-9.28, -1.33, 25.12], [-6.63, -1.33, 25.12], [-7.96, -5.3, 25.18], [-10.12, -2.65, 27.28], [-8.07, -5.2, 27.1], [-10.45, -2.65, 28.96], [-6.61, -3.99, 28.96], [-9.21, -3.98, 29.74], [-9.21, -1.3, 29.74], [-6.62, -1.33, 28.98], [-7.96, -5.35, 28.91], [-7.78, -5.86, 30.92], [-5.3, -2.65, 7.34], [-5.3, -2.65, 9.02], [-11.96, -4.0, 9.3], [-3.95, -4.0, 9.3], [-3.96, -1.3, 9.29], [-1.36, -1.3, 9.29], [-13.25, -5.3, 9.71], [-5.31, -2.65, 11.34], [-13.25, -5.3, 11.43], [-5.3, -2.65, 13.1], [-11.93, -3.98, 13.36], [-3.98, -3.98, 13.36], [-3.98, -1.33, 13.36], [-1.33, -1.33, 13.36], [-2.65, -5.3, 13.61], [-5.3, -2.65, 15.27], [-2.65, -5.3, 15.37], [-5.3, -2.65, 17.02], [-11.93, -3.98, 17.28], [-3.98, -3.98, 17.28], [-3.98, -1.33, 17.28], [-1.33, -1.33, 17.28], [-2.65, -5.3, 17.53], [-5.3, -2.65, 19.19], [-2.65, -5.3, 19.29], [-5.3, -2.65, 20.94], [-11.93, -3.98, 21.2], [-3.98, -3.98, 21.2], [-3.98, -1.33, 21.2], [-1.33, -1.33, 21.2], [-2.65, -5.3, 21.45], [-5.3, -2.65, 23.11], [-2.65, -5.3, 23.21], [-5.3, -2.65, 24.86], [-11.93, -3.98, 25.12], [-3.98, -3.98, 25.12], [-3.98, -1.33, 25.12], [-1.33, -1.33, 25.12], [-2.67, -5.31, 25.17], [-5.16, -2.64, 27.02], [-2.74, -5.33, 27.17], [-5.38, -2.65, 28.74], [-11.81, -3.96, 29.0], [-3.94, -3.89, 29.33], [-3.96, -1.4, 29.33], [-1.21, -1.35, 29.0], [-13.17, -5.28, 28.96], [-2.47, -4.89, 31.07], [-10.61, -7.95, 7.34], [-10.6, -7.95, 9.02], [-6.66, -9.31, 9.3], [-9.25, -9.31, 9.3], [-9.26, -6.6, 9.29], [-6.66, -6.61, 9.29], [-7.95, -10.6, 9.71], [-10.61, -7.95, 11.34], [-2.65, -0.0, 11.43], [-10.6, -7.95, 13.1], [-6.63, -9.28, 13.36], [-9.28, -9.28, 13.36], [-9.28, -6.63, 13.36], [-6.63, -6.63, 13.36], [-2.65, 0.0, 13.61], [-10.6, -7.95, 15.27], [-2.65, 0.0, 15.37], [-10.6, -7.95, 17.02], [-6.63, -9.28, 17.28], [-9.28, -9.28, 17.28], [-9.28, -6.63, 17.28], [-6.63, -6.63, 17.28], [-2.65, 0.0, 17.53], [-10.6, -7.95, 19.19], [-2.65, 0.0, 19.29], [-10.6, -7.95, 20.94], [-6.63, -9.28, 21.2], [-9.28, -9.28, 21.2], [-9.28, -6.63, 21.2], [-6.63, -6.63, 21.2], [-2.65, 0.0, 21.45], [-10.6, -7.95, 23.11], [-2.65, 0.0, 23.21], [-10.6, -7.95, 24.86], [-6.63, -9.28, 25.12], [-9.28, -9.28, 25.12], [-9.28, -6.63, 25.12], [-6.63, -6.63, 25.12], [-7.97, -10.6, 25.17], [-10.43, -8.05, 27.14], [-8.05, -10.58, 27.17], [-10.55, -7.99, 28.86], [-6.6, -9.25, 29.05], [-9.21, -9.25, 29.63], [-9.3, -6.61, 29.01], [-6.6, -6.59, 28.84], [-2.56, -0.02, 28.96], [-2.46, -0.42, 31.07], [-5.3, -7.95, 7.34], [-5.3, -7.95, 9.02], [-11.96, -9.31, 9.3], [-14.56, -9.31, 9.3], [-3.96, -6.6, 9.29], [-11.96, -6.61, 9.29], [-13.25, -10.6, 9.71], [-5.31, -7.95, 11.34], [-7.95, -0.0, 11.43], [-5.3, -7.95, 13.1], [-11.93, -9.28, 13.36], [-14.58, -9.28, 13.36], [-3.98, -6.63, 13.36], [-11.93, -6.63, 13.36], [-7.95, 0.0, 13.61], [-5.3, -7.95, 15.27], [-7.95, 0.0, 15.37], [-5.3, -7.95, 17.02], [-11.93, -9.28, 17.28], [-14.58, -9.28, 17.28], [-3.98, -6.63, 17.28], [-11.93, -6.63, 17.28], [-7.95, 0.0, 17.53], [-5.3, -7.95, 19.19], [-7.95, 0.0, 19.29], [-5.3, -7.95, 20.94], [-11.93, -9.28, 21.2], [-14.58, -9.28, 21.2], [-3.98, -6.63, 21.2], [-11.93, -6.63, 21.2], [-7.95, 0.0, 21.45], [-5.3, -7.95, 23.11], [-7.95, 0.0, 23.21], [-5.3, -7.95, 24.86], [-11.93, -9.28, 25.12], [-14.58, -9.28, 25.12], [-3.98, -6.63, 25.12], [-11.93, -6.63, 25.12], [-7.97, -0.01, 25.18], [-5.17, -7.86, 27.05], [-8.05, -0.11, 27.1], [-5.26, -7.91, 28.79], [-11.88, -9.34, 28.88], [-14.59, -9.27, 28.93], [-3.94, -6.65, 29.59], [-11.92, -6.67, 29.11], [-13.26, -10.55, 28.91], [-13.13, -10.0, 30.92], [-12.78, -6.86, 43.06], [-10.55, -4.74, 42.42], [-2.99, -4.74, 42.26], [-9.71, -6.86, 40.34], [-12.77, -6.86, 39.93], [-10.46, -4.74, 39.53], [-12.04, -4.74, 37.78], [-9.77, -6.86, 37.37], [-12.8, -6.86, 36.94], [-3.69, -7.07, 35.06], [-11.96, -4.71, 34.94], [-9.89, -6.85, 34.03], [-11.0, -7.25, 31.9], [-8.86, -9.19, 31.96], [-11.77, -5.06, 32.18], [-7.47, -4.74, 43.06], [-5.25, -2.62, 42.42], [-8.29, -2.62, 42.26], [-4.41, -4.74, 40.34], [-7.47, -4.74, 39.93], [-5.16, -2.62, 39.53], [-6.74, -2.62, 37.78], [-4.47, -4.74, 37.37], [-7.49, -4.74, 36.94], [-9.01, -4.83, 35.11], [-6.69, -2.63, 34.82], [-4.24, -4.85, 34.42], [-5.66, -4.67, 32.66], [-3.57, -6.73, 31.93], [-6.36, -2.67, 31.65], [-2.17, -2.62, 43.06], [-10.55, -0.5, 42.42], [-2.99, -0.5, 42.26], [-9.71, -2.62, 40.34], [-2.16, -2.62, 39.93], [-10.46, -0.5, 39.53], [-1.44, -0.5, 37.78], [-9.77, -2.62, 37.37], [-2.19, -2.62, 36.94], [-3.68, -2.64, 35.13], [-1.37, -0.52, 34.94], [-9.73, -2.63, 34.41], [-11.26, -2.65, 32.56], [-8.9, -4.42, 32.08], [-1.15, -0.23, 32.17], [-7.47, -0.5, 43.06], [-10.55, -8.98, 42.42], [-13.59, -8.99, 42.26], [-4.41, -0.5, 40.34], [-7.47, -0.5, 39.93], [-10.46, -8.98, 39.53], [-12.04, -8.98, 37.78], [-4.47, -0.5, 37.37], [-7.49, -0.5, 36.94], [-9.01, -0.42, 35.1], [-12.01, -8.99, 34.81], [-4.27, -0.44, 34.43], [-5.65, -0.66, 32.63], [-3.37, -2.65, 31.16], [-12.04, -9.31, 31.97], [-7.47, -8.98, 43.06], [-5.25, -6.86, 42.42], [-8.29, -6.86, 42.26], [-15.01, -8.98, 40.34], [-7.47, -8.98, 39.93], [-5.16, -6.86, 39.53], [-6.74, -6.86, 37.78], [-15.07, -8.98, 37.37], [-7.49, -8.98, 36.94], [-8.99, -8.84, 35.07], [-6.71, -6.86, 34.82], [-4.6, -9.02, 33.98], [-5.69, -8.67, 31.8], [-8.89, -0.9, 32.06], [-6.75, -6.62, 31.97]], "relaxed_positions_A": [[-10.61, -2.65, 7.34], [-10.6, -2.65, 9.02], [-6.66, -4.0, 9.3], [-9.25, -4.0, 9.3], [-9.26, -1.3, 9.29], [-6.66, -1.3, 9.29], [-7.95, -5.3, 9.71], [-10.61, -2.65, 11.34], [-7.95, -5.3, 11.43], [-10.6, -2.65, 13.1], [-6.63, -3.98, 13.36], [-9.28, -3.98, 13.36], [-9.28, -1.33, 13.36], [-6.63, -1.33, 13.36], [-7.95, -5.3, 13.61], [-10.6, -2.65, 15.27], [-7.95, -5.3, 15.37], [-10.6, -2.65, 17.02], [-6.63, -3.98, 17.28], [-9.28, -3.98, 17.28], [-9.28, -1.33, 17.28], [-6.63, -1.33, 17.28], [-7.95, -5.3, 17.53], [-10.6, -2.65, 19.19], [-7.95, -5.3, 19.29], [-10.6, -2.65, 20.94], [-6.63, -3.98, 21.2], [-9.28, -3.98, 21.2], [-9.28, -1.33, 21.2], [-6.63, -1.33, 21.2], [-7.95, -5.3, 21.45], [-10.6, -2.65, 23.11], [-7.95, -5.3, 23.21], [-10.6, -2.65, 24.86], [-6.63, -3.98, 25.12], [-9.28, -3.98, 25.12], [-9.28, -1.33, 25.12], [-6.63, -1.33, 25.12], [-7.96, -5.3, 25.2], [-10.2, -2.64, 27.25], [-8.08, -5.17, 27.09], [-10.46, -2.65, 28.95], [-6.59, -4.0, 28.95], [-9.22, -3.97, 29.69], [-9.25, -1.3, 29.67], [-6.65, -1.36, 28.92], [-7.97, -5.36, 28.91], [-7.73, -5.8, 30.87], [-5.3, -2.65, 7.34], [-5.3, -2.65, 9.02], [-11.96, -4.0, 9.3], [-3.95, -4.0, 9.3], [-3.96, -1.3, 9.29], [-1.36, -1.3, 9.29], [-13.25, -5.3, 9.71], [-5.31, -2.65, 11.34], [-13.25, -5.3, 11.43], [-5.3, -2.65, 13.1], [-11.93, -3.98, 13.36], [-3.98, -3.98, 13.36], [-3.98, -1.33, 13.36], [-1.33, -1.33, 13.36], [-2.65, -5.3, 13.61], [-5.3, -2.65, 15.27], [-2.65, -5.3, 15.37], [-5.3, -2.65, 17.02], [-11.93, -3.98, 17.28], [-3.98, -3.98, 17.28], [-3.98, -1.33, 17.28], [-1.33, -1.33, 17.28], [-2.65, -5.3, 17.53], [-5.3, -2.65, 19.19], [-2.65, -5.3, 19.29], [-5.3, -2.65, 20.94], [-11.93, -3.98, 21.2], [-3.98, -3.98, 21.2], [-3.98, -1.33, 21.2], [-1.33, -1.33, 21.2], [-2.65, -5.3, 21.45], [-5.3, -2.65, 23.11], [-2.65, -5.3, 23.21], [-5.3, -2.65, 24.86], [-11.93, -3.98, 25.12], [-3.98, -3.98, 25.12], [-3.98, -1.33, 25.12], [-1.33, -1.33, 25.12], [-2.67, -5.31, 25.17], [-5.17, -2.65, 27.0], [-2.74, -5.32, 27.18], [-5.39, -2.65, 28.72], [-11.81, -3.99, 29.03], [-3.93, -3.87, 29.29], [-3.99, -1.37, 29.3], [-1.26, -1.38, 29.06], [-13.18, -5.3, 28.97], [-2.49, -4.89, 31.06], [-10.61, -7.95, 7.34], [-10.6, -7.95, 9.02], [-6.66, -9.31, 9.3], [-9.25, -9.31, 9.3], [-9.26, -6.6, 9.29], [-6.66, -6.61, 9.29], [-7.95, -10.6, 9.71], [-10.61, -7.95, 11.34], [-2.65, -0.0, 11.43], [-10.6, -7.95, 13.1], [-6.63, -9.28, 13.36], [-9.28, -9.28, 13.36], [-9.28, -6.63, 13.36], [-6.63, -6.63, 13.36], [-2.65, 0.0, 13.61], [-10.6, -7.95, 15.27], [-2.65, 0.0, 15.37], [-10.6, -7.95, 17.02], [-6.63, -9.28, 17.28], [-9.28, -9.28, 17.28], [-9.28, -6.63, 17.28], [-6.63, -6.63, 17.28], [-2.65, 0.0, 17.53], [-10.6, -7.95, 19.19], [-2.65, 0.0, 19.29], [-10.6, -7.95, 20.94], [-6.63, -9.28, 21.2], [-9.28, -9.28, 21.2], [-9.28, -6.63, 21.2], [-6.63, -6.63, 21.2], [-2.65, 0.0, 21.45], [-10.6, -7.95, 23.11], [-2.65, 0.0, 23.21], [-10.6, -7.95, 24.86], [-6.63, -9.28, 25.12], [-9.28, -9.28, 25.12], [-9.28, -6.63, 25.12], [-6.63, -6.63, 25.12], [-7.97, -10.6, 25.17], [-10.47, -8.01, 27.06], [-8.04, -10.6, 27.18], [-10.57, -8.0, 28.81], [-6.6, -9.26, 29.07], [-9.22, -9.25, 29.55], [-9.31, -6.61, 28.94], [-6.61, -6.59, 28.8], [-2.58, -0.01, 28.97], [-2.48, -0.38, 31.07], [-5.3, -7.95, 7.34], [-5.3, -7.95, 9.02], [-11.96, -9.31, 9.3], [-14.56, -9.31, 9.3], [-3.96, -6.6, 9.29], [-11.96, -6.61, 9.29], [-13.25, -10.6, 9.71], [-5.31, -7.95, 11.34], [-7.95, -0.0, 11.43], [-5.3, -7.95, 13.1], [-11.93, -9.28, 13.36], [-14.58, -9.28, 13.36], [-3.98, -6.63, 13.36], [-11.93, -6.63, 13.36], [-7.95, 0.0, 13.61], [-5.3, -7.95, 15.27], [-7.95, 0.0, 15.37], [-5.3, -7.95, 17.02], [-11.93, -9.28, 17.28], [-14.58, -9.28, 17.28], [-3.98, -6.63, 17.28], [-11.93, -6.63, 17.28], [-7.95, 0.0, 17.53], [-5.3, -7.95, 19.19], [-7.95, 0.0, 19.29], [-5.3, -7.95, 20.94], [-11.93, -9.28, 21.2], [-14.58, -9.28, 21.2], [-3.98, -6.63, 21.2], [-11.93, -6.63, 21.2], [-7.95, 0.0, 21.45], [-5.3, -7.95, 23.11], [-7.95, 0.0, 23.21], [-5.3, -7.95, 24.86], [-11.93, -9.28, 25.12], [-14.58, -9.28, 25.12], [-3.98, -6.63, 25.12], [-11.93, -6.63, 25.12], [-7.96, -0.0, 25.2], [-5.18, -7.9, 27.06], [-8.08, -0.13, 27.09], [-5.26, -7.9, 28.81], [-11.87, -9.36, 28.8], [-14.56, -9.25, 28.93], [-3.95, -6.61, 29.54], [-11.94, -6.7, 29.09], [-13.27, -10.55, 28.9], [-13.02, -10.12, 30.86], [-12.81, -6.91, 43.06], [-10.58, -4.79, 42.42], [-3.02, -4.79, 42.26], [-9.74, -6.91, 40.34], [-12.8, -6.91, 39.93], [-10.49, -4.79, 39.53], [-12.08, -4.78, 37.78], [-9.8, -6.91, 37.37], [-12.83, -6.91, 36.94], [-3.71, -7.12, 35.08], [-11.97, -4.75, 34.92], [-9.88, -6.77, 34.04], [-11.01, -7.24, 31.86], [-8.87, -9.14, 31.99], [-11.75, -5.04, 32.12], [-7.5, -4.79, 43.06], [-5.28, -2.66, 42.42], [-8.32, -2.67, 42.26], [-4.44, -4.79, 40.34], [-7.5, -4.79, 39.93], [-5.19, -2.67, 39.53], [-6.77, -2.66, 37.78], [-4.5, -4.79, 37.37], [-7.53, -4.79, 36.94], [-8.99, -4.81, 35.13], [-6.7, -2.66, 34.86], [-4.25, -4.89, 34.47], [-5.64, -4.66, 32.69], [-3.54, -6.73, 32.02], [-6.34, -2.64, 31.67], [-2.2, -2.67, 43.06], [-10.58, -0.54, 42.42], [-3.02, -0.55, 42.26], [-9.74, -2.67, 40.34], [-2.2, -2.67, 39.93], [-10.49, -0.55, 39.53], [-1.47, -0.54, 37.78], [-9.8, -2.66, 37.37], [-2.22, -2.66, 36.94], [-3.68, -2.65, 35.12], [-1.36, -0.56, 34.92], [-9.74, -2.64, 34.4], [-11.27, -2.63, 32.51], [-8.93, -4.45, 32.1], [-1.14, -0.2, 32.13], [-7.5, -0.55, 43.06], [-10.58, -9.03, 42.42], [-13.63, -9.03, 42.26], [-4.44, -0.55, 40.34], [-7.5, -0.54, 39.93], [-10.49, -9.03, 39.53], [-12.08, -9.03, 37.78], [-4.5, -0.54, 37.37], [-7.53, -0.54, 36.94], [-9.0, -0.48, 35.14], [-12.03, -9.05, 34.77], [-4.24, -0.41, 34.45], [-5.65, -0.63, 32.69], [-3.34, -2.63, 31.1], [-12.01, -9.31, 31.9], [-7.5, -9.03, 43.06], [-5.28, -6.91, 42.42], [-8.32, -6.91, 42.26], [-15.05, -9.03, 40.34], [-7.5, -9.03, 39.93], [-5.19, -6.91, 39.53], [-6.77, -6.91, 37.78], [-15.11, -9.03, 37.37], [-7.53, -9.03, 36.94], [-9.0, -8.8, 35.08], [-6.73, -6.86, 34.79], [-4.59, -9.13, 34.01], [-5.67, -8.64, 31.78], [-8.93, -0.83, 32.11], [-6.7, -6.58, 31.92]], "largest_force_eV_per_A": 0.057}, "notes_on_the_results": {"warnings": ["Alone, the slab of WO₃ carries a field, by which its bare levels were moved 0.13 eV.", "WO₃'s bare levels, and so the dipole, are those of its partly filled plane, and may be far from a real surface's. So may the line-up, where the crystals hardly bond.", "The Fermi level has reached r²SCAN's own conduction band, whose carriers hold it back, so the barriers are less sure. The edges are read just behind the relaxed atoms.", "A negative barrier's size isn't reliable, since the edges were corrected after the charge had settled, and the k-mesh misses the band's extremum. It means that there is little or no barrier, and that the other is about the gap."]}, "run_times": ["structure search with the learned potential PET-MAD and D3 (267 atoms): 1,127 s on 16 vCPUs (AMD EPYC).", "r²SCAN+rVV10 potentials and edges of a bulk crystal in our DFT code (8 atoms): 8 s on 16 vCPUs (Intel Xeon).", "HSE06 band edges of a bulk crystal in our DFT code (8 atoms): 5 s on 16 vCPUs (AMD EPYC).", "r²SCAN+rVV10 relaxation of a slab in our DFT code, 3 runs (75 to 267 atoms): 371 to 575 s each on 16 vCPUs (AMD EPYC, Intel Xeon).", "r²SCAN+rVV10 single point of a slab in our DFT code, 2 runs (192 to 267 atoms): 228 to 362 s each on 60 vCPUs (AMD EPYC).", "r²SCAN+rVV10 single point of a slab in our DFT code (75 atoms): 53 s on 16 vCPUs (AMD EPYC)."]}